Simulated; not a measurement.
{"series": "Wet etching of GeH(GeH₃)₂–H by HF", "what_changes": "the number of explicit waters", "about": "These values are gathered from the members' own records, and the series may have further members that aren't given here. A pair of members is compared in the methods that have both. The methods disagree on it if two put it in opposite orders, each by more than any stated margin, and it's otherwise too close to tell if one is within that margin. Signs are counted likewise. A percentage is null where the mean size is within the margin. Agreement between methods doesn't show that they're right.", "quantities": [{"quantity": "the free-energy barrier at 25 °C, in kJ/mol, as the largest rise from the separate reactants, their complex or an intermediate", "methods_and_checks": ["Each cluster is a free molecule, whose name gives the bond that breaks after a dash, or as atoms 1 and 2 of its SMILES, and one step's rate isn't a film's etch rate. The functionals' values are def2-TZVPD single points by PySCF 2.15.1, in SMD water unless another continuum is named, on B3LYP-D4's structures, which a learned potential proposed, and with B3LYP-D4's vibrations. Any CCSD(T) is Psi4 1.11's DLPNO, with MP2's correction to the basis limit and ωB97M-V's solvation. The separate reactants are the cluster alone, and the etchant with its waters, each at 1 mol/L but for water, which is pure. Every method's barrier is along the path whose top is the lowest found by ωB97M-V, though it may start from a minimum beside that path, and every method's highest free energy is on that same path, which needn't be the lowest by the other methods. These calculations missed their check against measurements. ωB97M-V's barriers are 13 kJ/mol (17%) off on average for molecules in water, and order 49 of 53 clearly different pairs rightly, but its differences are about as far off as the measured ones are large. Against films' etch rates it's 27 kJ/mol (30%) off for Si, Ge and their compounds, and 44 (54%) too low for metals' oxides. It orders only 24 of 35 clear pairs of films rightly, and wrongly makes nitride faster than silica in dilute HF, and Ge slower than Si in H₂O₂."], "members": [{"member": "no further water molecules", "note": "Direct.", "ωB97M-V": 169.2, "PBE0-D3(BJ)": 171.7, "r²SCAN-D4": 162.4, "LC-ωPBE-D3(BJ)": 176.6, "CCSD(T)": 188.3, "ωB97M-V in C-PCM": 183.3}, {"member": "2 further water molecules", "note": "Direct.", "ωB97M-V": 153.7, "PBE0-D3(BJ)": 147.2, "r²SCAN-D4": 136.1, "LC-ωPBE-D3(BJ)": 156.5, "ωB97M-V in C-PCM": 174.6}, {"member": "3 further water molecules", "note": "Direct.", "ωB97M-V": 145.4, "PBE0-D3(BJ)": 141.1, "r²SCAN-D4": 128.6, "LC-ωPBE-D3(BJ)": 147.9, "CCSD(T)": 168.3, "ωB97M-V in C-PCM": 154.7}, {"member": "4 further water molecules", "note": "Direct.", "ωB97M-V": 142.8, "PBE0-D3(BJ)": 138.7, "r²SCAN-D4": 125.8, "LC-ωPBE-D3(BJ)": 145.5, "ωB97M-V in C-PCM": 156.9}, {"member": "6 further water molecules", "note": "Direct.", "ωB97M-V": 136.9, "PBE0-D3(BJ)": 134.3, "r²SCAN-D4": 122.9, "LC-ωPBE-D3(BJ)": 141.2, "ωB97M-V in C-PCM": 152.3}], "agreement": {"margin": 4.0, "all methods": {"on_each_member's_sign": {"agree": 5, "disagree": 0}, "on_each_pair's_order": {"agree": 7, "disagree": 0, "too_close_to_tell": 3}}, "PBE0-D3(BJ) against ωB97M-V": {"on_each_member's_sign": {"agree": 5, "disagree": 0}, "on_each_pair's_order": {"agree": 9, "disagree": 0, "too_close_to_tell": 1}, "mean_difference": -3.0, "mean_absolute_difference_as_percent_of_the_mean_size": 2.7, "mean_absolute_difference_in_changes_between_members_as_percent_of_their_mean_size": 26.1}, "r²SCAN-D4 against ωB97M-V": {"on_each_member's_sign": {"agree": 5, "disagree": 0}, "on_each_pair's_order": {"agree": 8, "disagree": 0, "too_close_to_tell": 2}, "mean_difference": -14.4, "mean_absolute_difference_as_percent_of_the_mean_size": 9.7, "mean_absolute_difference_in_changes_between_members_as_percent_of_their_mean_size": 32.6}, "LC-ωPBE-D3(BJ) against ωB97M-V": {"on_each_member's_sign": {"agree": 5, "disagree": 0}, "on_each_pair's_order": {"agree": 9, "disagree": 0, "too_close_to_tell": 1}, "mean_difference": 3.94, "mean_absolute_difference_as_percent_of_the_mean_size": 2.6, "mean_absolute_difference_in_changes_between_members_as_percent_of_their_mean_size": 15.1}, "ωB97M-V in C-PCM against ωB97M-V": {"on_each_member's_sign": {"agree": 5, "disagree": 0}, "on_each_pair's_order": {"agree": 8, "disagree": 0, "too_close_to_tell": 2}, "mean_difference": 14.8, "mean_absolute_difference_as_percent_of_the_mean_size": 9.9, "mean_absolute_difference_in_changes_between_members_as_percent_of_their_mean_size": 32.5}, "CCSD(T) against ωB97M-V": {"on_each_member's_sign": {"agree": 2, "disagree": 0}, "on_each_pair's_order": {"agree": 1, "disagree": 0}, "mean_difference": 21.0, "mean_absolute_difference_as_percent_of_the_mean_size": 13.4, "mean_absolute_difference_in_changes_between_members_as_percent_of_their_mean_size": 16.0}}}, {"quantity": "the path's highest free energy above the separate reactants at 25 °C, in kJ/mol", "methods_and_checks": ["Each cluster is a free molecule, whose name gives the bond that breaks after a dash, or as atoms 1 and 2 of its SMILES, and one step's rate isn't a film's etch rate. The functionals' values are def2-TZVPD single points by PySCF 2.15.1, in SMD water unless another continuum is named, on B3LYP-D4's structures, which a learned potential proposed, and with B3LYP-D4's vibrations. Any CCSD(T) is Psi4 1.11's DLPNO, with MP2's correction to the basis limit and ωB97M-V's solvation. The separate reactants are the cluster alone, and the etchant with its waters, each at 1 mol/L but for water, which is pure. Every method's barrier is along the path whose top is the lowest found by ωB97M-V, though it may start from a minimum beside that path, and every method's highest free energy is on that same path, which needn't be the lowest by the other methods. These calculations missed their check against measurements. ωB97M-V's barriers are 13 kJ/mol (17%) off on average for molecules in water, and order 49 of 53 clearly different pairs rightly, but its differences are about as far off as the measured ones are large. Against films' etch rates it's 27 kJ/mol (30%) off for Si, Ge and their compounds, and 44 (54%) too low for metals' oxides. It orders only 24 of 35 clear pairs of films rightly, and wrongly makes nitride faster than silica in dilute HF, and Ge slower than Si in H₂O₂."], "members": [{"member": "no further water molecules", "ωB97M-V": 169.2, "PBE0-D3(BJ)": 171.7, "r²SCAN-D4": 162.4, "LC-ωPBE-D3(BJ)": 176.6, "CCSD(T)": 188.3, "ωB97M-V in C-PCM": 183.3}, {"member": "2 further water molecules", "ωB97M-V": 153.7, "PBE0-D3(BJ)": 147.2, "r²SCAN-D4": 136.1, "LC-ωPBE-D3(BJ)": 156.5, "ωB97M-V in C-PCM": 174.6}, {"member": "3 further water molecules", "ωB97M-V": 145.4, "PBE0-D3(BJ)": 141.1, "r²SCAN-D4": 128.6, "LC-ωPBE-D3(BJ)": 147.9, "CCSD(T)": 168.3, "ωB97M-V in C-PCM": 154.7}, {"member": "4 further water molecules", "ωB97M-V": 142.8, "PBE0-D3(BJ)": 138.7, "r²SCAN-D4": 125.8, "LC-ωPBE-D3(BJ)": 145.5, "ωB97M-V in C-PCM": 156.9}, {"member": "6 further water molecules", "ωB97M-V": 136.9, "PBE0-D3(BJ)": 134.3, "r²SCAN-D4": 122.9, "LC-ωPBE-D3(BJ)": 141.2, "ωB97M-V in C-PCM": 152.3}], "agreement": {"margin": 4.0, "all methods": {"on_each_member's_sign": {"agree": 5, "disagree": 0}, "on_each_pair's_order": {"agree": 7, "disagree": 0, "too_close_to_tell": 3}}, "PBE0-D3(BJ) against ωB97M-V": {"on_each_member's_sign": {"agree": 5, "disagree": 0}, "on_each_pair's_order": {"agree": 9, "disagree": 0, "too_close_to_tell": 1}, "mean_difference": -3.0, "mean_absolute_difference_as_percent_of_the_mean_size": 2.7, "mean_absolute_difference_in_changes_between_members_as_percent_of_their_mean_size": 26.1}, "r²SCAN-D4 against ωB97M-V": {"on_each_member's_sign": {"agree": 5, "disagree": 0}, "on_each_pair's_order": {"agree": 8, "disagree": 0, "too_close_to_tell": 2}, "mean_difference": -14.4, "mean_absolute_difference_as_percent_of_the_mean_size": 9.7, "mean_absolute_difference_in_changes_between_members_as_percent_of_their_mean_size": 32.6}, "LC-ωPBE-D3(BJ) against ωB97M-V": {"on_each_member's_sign": {"agree": 5, "disagree": 0}, "on_each_pair's_order": {"agree": 9, "disagree": 0, "too_close_to_tell": 1}, "mean_difference": 3.94, "mean_absolute_difference_as_percent_of_the_mean_size": 2.6, "mean_absolute_difference_in_changes_between_members_as_percent_of_their_mean_size": 15.1}, "ωB97M-V in C-PCM against ωB97M-V": {"on_each_member's_sign": {"agree": 5, "disagree": 0}, "on_each_pair's_order": {"agree": 8, "disagree": 0, "too_close_to_tell": 2}, "mean_difference": 14.8, "mean_absolute_difference_as_percent_of_the_mean_size": 9.9, "mean_absolute_difference_in_changes_between_members_as_percent_of_their_mean_size": 32.5}, "CCSD(T) against ωB97M-V": {"on_each_member's_sign": {"agree": 2, "disagree": 0}, "on_each_pair's_order": {"agree": 1, "disagree": 0}, "mean_difference": 21.0, "mean_absolute_difference_as_percent_of_the_mean_size": 13.4, "mean_absolute_difference_in_changes_between_members_as_percent_of_their_mean_size": 16.0}}}]}